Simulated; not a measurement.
{"film": "amorphous In–Ga–Zn oxide (In:Ga:Zn = 1:4:1)", "defect": "one F in place of an O", "series": "F atoms in place of O in amorphous In–Ga–Zn oxide (In:Ga:Zn = 1:4:1), from site to site", "method": "Plane-wave PAW DFT in our DFT code, at the one k-point (¼, ¼, ¼) and at the film's own fixed lattice. r²SCAN found the structures, with the middle of a smooth cutoff at 330 eV in the searches and then at 540 eV. HSE06, DD-PBE0 and HISS are single points at those structures, at 510 eV. DD-PBE0 has 1/ε∞ = 0.294 of exact exchange, by the film's calculated ε∞, and HISS is a double range-separated hybrid. An even number of electrons was relaxed without spin, and then tested for a lower magnetic state in r²SCAN, but not in the hybrids. \"HSE06, relaxed\" is no single point, but has each structure converged again in HSE06. At each charge DFT relaxed starting structures about the site. Where a first round of those gave a form of the wanted sort, with an even number of electrons, a learned potential proposed more. The lowest form of that sort was taken, which needn't be the lowest in the cell. Where hops were searched, it then settled, step by step, into any lower minimum that it reaches with its charge kept, either over less than 0.2 eV or, if that minimum is no hop away, by a way no higher than its lowest hop. The film wasn't annealed about it. At +1 it's the ion F⁻ at the chosen O's site, or within 2.5 Å of it. At −1, r²SCAN searched for a form that traps two further electrons on metals, of which one lies within 4.2 Å of that site or of the ion. Where there is none, or the level (+1/−1) lies over the conduction edge, it's a shallow donor as far as this search shows, and any such trap is at most metastable. Its starts had the ion at or beside its site, so that form and level are for an ion that has had no time to diffuse away. Parting into a neutral vacancy and a distant ion is often lower, and is estimated apart, where both were calculated. That adds the vacancy's formation energy to that of the added ion that is its cell's lowest in r²SCAN, with no interaction or barrier. Charge 0 wasn't searched, since all three traps of one electron that we tested gave it to the band in a larger cell. A hop moves the defect by over 1.5 Å, or changes which anions are bonded to each other. It keeps its charge all the way, and in r²SCAN has a barrier back of at least 0.15 eV. Ways on which the charge leaves for a band weren't aimed at, and don't count. A move of under 2.5 Å counts only if the ion both loses a metal and gains one. Changing places with an O was hardly searched. A hop may only cross the void that it's in, and leaving that can take several times as much, so the lowest doesn't show how mobile it is. Its hops were aimed at places between the film's atoms. Most leave its own site vacant, though an O may move in. Those by way of a second vacancy, which may be far lower, weren't searched. A hop's barrier is r²SCAN's highest saddle over the start, with no zero-point energy or correction for images. Where it has several, those within 0.1 eV of that one were tested too, and some lower ones, as where its prefactor is large. Its rate adds the waiting time over any of them that lengthens the wait by a quarter or more in some method. An untested one may still be the slowest. A rate is along that one way, and counts no time in any minimum but the start. A hop's end may fall further. A single hop may be undone, so these aren't the activation energies of diffusion. Climbing-image nudged elastic bands (NEBs) ran towards the likeliest neighbouring minima. A saddle was sought at each hump, and any that converged was relaxed down both sides, until saddles, or NEBs with no hump, joined the two ends, or a few rounds had run. The lowest hops found are given, with each sort of end in turn. Rates are from harmonic transition-state theory with quantum modes and no thermal expansion, times Skodje and Truhlar's tunnelling factor for a parabolic barrier. A prefactor is one saddle's rate divided by exp(−barrier/kT), so it includes the zero-point energy, which the barrier leaves out. Every method's rate has r²SCAN's prefactor, in which any other mode within 15 cm⁻¹ of zero counts as 15. The modes are the whole cell's, at the lower cutoff. Structures and charges are r²SCAN's. A way that was still unjoined after a few rounds of NEBs was dropped, unless those put it under every joined hop, in which case more were run. In, Ga and Zn count as bonded to O, F or N within 2.65, 2.35 and 2.5 Å, and to Cl within 0.35 more. Two anions are bonded within 2.1 Å, or 2.3 with Cl. A metal's count of O leaves out an added O₂. Its bond to O is broken or made if it passes that length by 0.15 Å on both sides.", "film's_making": "The film is modelled by 8 cubic, periodic and stoichiometric cells of 174 atoms, with no surface and no hydrogen of their own. A learned potential cooled each from a melt, at 10 K/ps from 1,900 to 700 K, at no pressure. r²SCAN relaxed the cells to zero pressure, though a cube keeps a shear stress of about 1 GPa, and aged them: it put a vacancy (neutral, and +2) or a proton at each O, or a hydride beside each metal atom, relaxed, undid that and relaxed again, and kept any form that was over 0.04 eV lower with no O–O or metal–metal bond. A wider search can still find lower ones. A sputtered or ALD film isn't made so, and its structure may differ.", "known_errors": "At 14 sites of seven such defects in two compositions, r²SCAN's search was repeated with about twice the starts and paths. Two, of F and Cl in an O's place, found lower starts and hadn't ended. Of the others' 14 lowest barriers, eight stayed within 0.05 eV, and six fell, by 3 to 23%, so a lower hop is often missed. Converged again in cells four times as large, in r²SCAN at the lower cutoff, 13 barriers moved by 0.06 eV (root mean square; 4% of their mean), and one of them by about 20%. Another, which moves 26 atoms, didn't converge there. At the same structures, 94 r²SCAN barriers, none of them O₂'s, differed in VASP by 0.05 eV (root mean square; 4% of their mean), and the oxide ion's by 9%. Against the RPA at the same structures, 131 barriers of F, Cl, N₂ and the oxide ion differed by 8% in r²SCAN, 4% in HSE06, 5% in DD-PBE0 and 14% in HISS (root mean squares, over their mean of 1.3 eV). These defects' prefactors weren't tested, and nor was the harmonic approximation.", "lab_check": "We know of no measured barrier or rate that is surely this defect's, so these values are unchecked.", "cell": {"atoms": "In12 Ga48 Zn12 O102", "side_Å": 12.89, "film's_density_g/cm³": 5.53}, "site": "cell 7, site 170 (Ga2Zn), an O that was chosen at random, apart from its cell's others", "charges": [{"charge": "+1", "start": {"it_is": "a fluoride ion", "its_anions": [{"atom": "F", "its_metals_(and_how_many_O_each_has)": "Ga at 1.84 Å (4 O), Ga at 2.09 Å (4 O), Zn at 2.39 Å (4 O)", "Bader_charge_e": -0.78}]}, "search": "72 relaxations at neighbouring places, 68 NEBs and 65 saddles, some of which may be the same", "hops": [{"hop": "F moves to another place", "its_move_Å": 3.61, "its_metals": {"kept": "none", "lost": "Ga2Zn", "gained": "Ga2"}, "from_its_site_at_the_start_and_the_end_Å": [1.4, 4.1], "an_O_ends_within_1_Å_of_where_it_was": false, "saddles_on_the_way": 4, "film's_change": {"furthest_move": "F by 3.61 Å", "move_over_0.5_Å": "1 F, 3 Ga, 1 Zn, 10 O and 1 In", "bonds_broken": "2 In–O, 5 Ga–O and 2 Zn–O", "bonds_made": "2 In–O, 8 Ga–O and 2 Zn–O"}, "saddle": {"its_unstable_mode_moves_most": "F", "its_anions": [{"atom": "F", "its_metals_(and_how_many_O_each_has)": "Ga at 2.03 Å (4 O), In at 2.24 Å (5 O)", "Bader_charge_e": -0.8}], "atoms_within_3.5_Å_of_the_moving_F_xyz": "F 0.00 0.00 0.00; Ga 1.83 0.22 0.84; In 0.13 -2.07 -0.84; O 1.29 2.03 0.50; O 1.88 -1.59 0.21; O -1.65 -2.01 0.23; Ga 0.88 2.32 -1.34; O -0.04 -0.93 -2.70; Ga -1.92 -1.11 1.81; O 2.15 0.95 -1.90; O -1.56 2.33 1.16; Ga -1.38 0.36 -2.85; O -0.43 1.94 -2.65; O 1.73 0.01 2.83; O -1.46 0.07 3.11; O -2.87 -0.21 -1.95; Ga 0.11 3.09 1.60", "imaginary_wavenumber_cm⁻¹": 62}, "end": {"it_is": "a fluoride ion", "its_anions": [{"atom": "F", "its_metals_(and_how_many_O_each_has)": "Ga at 1.92 Å (4 O), Ga at 2.04 Å (4 O)", "Bader_charge_e": -0.8}]}, "end_over_the_start_eV": {"r²SCAN": 0.79, "HSE06": 0.83, "DD-PBE0": 0.85, "HISS": 1.0, "HSE06, relaxed": 0.84}, "barrier_eV": {"r²SCAN": 1.14, "HSE06": 1.21, "DD-PBE0": 1.24, "HISS": 1.42, "HSE06, relaxed": 1.22}, "barrier's_range_across_methods": {"eV": 0.28, "percent_of_their_mean": 23}, "zero-point_change_eV": -0.02, "rates": {"100 °C": {"prefactor_THz": 3.1, "log10_of_the_rate_per_second": {"r²SCAN": -2.9, "HSE06": -3.8, "DD-PBE0": -4.3, "HISS": -6.7, "HSE06, relaxed": -4.0}, "range_in_decades": 3.8}, "250 °C": {"prefactor_THz": 2.7, "log10_of_the_rate_per_second": {"r²SCAN": 1.4, "HSE06": 0.8, "DD-PBE0": 0.4, "HISS": -1.3, "HSE06, relaxed": 0.7}, "range_in_decades": 2.7}, "400 °C": {"prefactor_THz": 2.5, "log10_of_the_rate_per_second": {"r²SCAN": 3.9, "HSE06": 3.4, "DD-PBE0": 3.1, "HISS": 1.7, "HSE06, relaxed": 3.3}, "range_in_decades": 2.1}}, "notes": ["Much of the cell rearranges on the way, so its barrier and prefactor may depend strongly on the cell's size."]}], "barriers_of_the_other_hops_that_were_found,_in_r²SCAN_at_the_lower_cutoff_eV": [1.25, 1.3, 1.69, 2.47, 2.64, 3.15, 4.25], "notes": ["While its hops were searched, it settled 0.68 eV under the first search's lowest form, in r²SCAN, and they start from there."]}], "note_on_the_runs": "A run of rough relaxations has up to four, with the time of all and the steps of the longest.", "run_times": ["rough r²SCAN relaxations of a search, in our DFT code, 20 runs (174 atoms): 314 to 1,348 s each on 4 vCPUs (AMD EPYC, AMD EPYC 9755, Intel Xeon).", "rough r²SCAN bands, with their saddles and descents, in our DFT code, 68 runs (174 atoms): 240 to 6,382 s each on 4 vCPUs (AMD EPYC, AMD EPYC 9755, Intel Xeon).", "r²SCAN saddle search and single point, in our DFT code (174 atoms): 245 s on 8 vCPUs (AMD EPYC).", "single points in HSE06, DD-PBE0, HISS, with the search for lower states, in our DFT code, 2 runs (174 atoms): 40 to 47 s each on one H100.", "HSE06 saddle search and single point, in our DFT code (174 atoms): 32 s on one H100.", "r²SCAN relaxation and single point, in our DFT code (174 atoms): 196 s on 8 vCPUs (AMD EPYC).", "HSE06 relaxation and single point, in our DFT code (174 atoms): 23 s on one H100.", "the whole cell's rough r²SCAN force constants, by finite differences, in our DFT code, 2 runs (174 atoms): 222 to 236 s each on one H100."]}